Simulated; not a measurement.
{"formula": "Au8Zn", "space_group": "I4/mmm", "property": "plasma frequency and Fermi velocity", "method": {"name": "r²SCAN", "program": "The DFT code and BoltzTraP2 26.3.1", "known_error": "In our tests on 28 metals, its plasma frequencies missed the measured ones by 13% in the median and were mostly too high, most of all in the magnets Fe and FeSn, at 1.7 and 2.6 times the measured."}, "notes": ["BoltzTraP2 interpolated the bands from 2112 irreducible k-points. The sums over the Fermi surface are at 300 K, without spin–orbit coupling. The plasma frequency is Drude's, unscreened. All electrons are taken to have one mean free path λ, which isn't calculated. Correlations that make electrons heavier are left out."], "values": {"plasma_frequency_eV": 7.62, "rms_fermi_velocity_1e5_m_per_s": 11.4, "resistivity_times_mean_free_path_1e-16_ohm_m2": 10.2, "lowest_plasma_frequency_eV": 7.55, "highest_plasma_frequency_eV": 7.65, "resistivity_times_mean_free_path_along_best_axis_1e-16_ohm_m2": 10.1, "resistivity_times_mean_free_path_along_worst_axis_1e-16_ohm_m2": 10.2}, "structure": {"cell": {"a": 8.802, "c": 3.988}, "sites": [["Au", "8h", 0.3384, 0.3384, 0], ["Au", "8i", 0.3302, 0, 0], ["Zn", "2a", 0, 0, 0]], "relaxed_in": "r²SCAN", "starting_structure": "a guess, made by putting other elements into a known structure and scaling its cell"}, "ground_state": {"method": "r²SCAN", "program": "dft", "energy_above_hull_meV_per_atom": 8, "magnetic_order": "none"}, "notes_on_the_results": {"notes": ["The plasma frequency is 7.65 eV in the ab plane and 7.55 along c, with a root mean square of 7.62. On their own k-mesh, these sums have 0.29 states per eV and atom at the Fermi level.", "The resistivity times λ is 10.1 × 10⁻¹⁶ Ω m² in the ab plane and 10.2 along c, with a harmonic mean of 10.2."]}, "run_times": {"this_property": ["r²SCAN single point with band energies (9 atoms, 320 k-points, bands at 78 k-points): 70 s on 4 vCPUs (Intel Xeon).", "r²SCAN single point with band energies, 10 runs (9 atoms, 320 k-points): from 10 s (bands at 150 k-points) to 31 s (bands at 320 k-points) on 16 vCPUs, summing to 3.9 min.", "BoltzTraP2, band interpolation and Boltzmann transport, 5 runs (9 atoms): from 9 s (6 bands, 78 irreducible k-points) to 35 s (7 bands, 2,112 irreducible k-points) on 4 vCPUs (AMD EPYC), summing to 77 s.", "Together these used 72 vCPU-minutes."]}}